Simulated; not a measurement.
{"material": "R-3m KErTe₂(10-11) on P-3m1 BaMg₂P₂(10-11)", "family": "junctions of semiconductors and insulators", "design": {"substrate": "BaMg2P2", "film": "KErTe2", "fit": 1}, "method": "One abrupt interface between two stoichiometric slabs in vacuum, at 0 K, with the film strained to the substrate. Indices are on the axes of each space group's standard setting. Each crystal was relaxed beforehand in r²SCAN+rVV10 in VASP. The learned potential PET-MAD ranked its faces and endings, and with D3 chose the arrangement, and but for magnetic metals and some other magnets set the film's thinning and inner displacements and each slab's far face, which DFT holds as they are. r²SCAN+rVV10 in our DFT code (PAW, 480 eV, dipole correction) relaxed up to 6 Å on each side of the interface, and the same atoms of each slab alone, for up to three pairs of endings. The values are those of the pair with the highest work of separation less the cost of its two cuts, which is the potential's less what the bare slabs gain in DFT. Band edges are those of the unstrained bulk crystals in HSE06, plus any spin–orbit shift from r²SCAN in VASP, lined up by the atoms' potentials in each slab's middle, and followed to the interface along any field there.", "check_against_measurements": {"summary": "The valence offsets were compared with published measurements on 103 pairs, whatever face was measured, and the conduction offsets on 40, many of them derived from measured gaps. They were 0.91 and 0.93 eV off (root mean square). Half of the valence offsets were within 0.38 eV, but 19 missed by over 1 eV, and the worst by 3.9 eV. Sorted afterwards, those with a face that is said to be made neutral by a partly filled plane, or with a warning of a field, did no better than predicting no change, and those with a gap of over 6 eV were about 1.2 eV off. The work and the dipole are unchecked. About a fifth of the library was added after this comparison: most of its magnets, ordered alloys and semimetals, every crystal of over 24 atoms, and those with Pr, Nd or a noble gas.", "properties": {"valence offset": {"bar": "missed, with a mean error in a change of 0.92 eV, against a bar of 0.35 and 1.76 for predicting no change", "least_change_taken_as_resolved": "0.95 eV"}, "conduction offset": {"bar": "missed, with a mean error in a change of 0.70 eV, against a bar of 0.35 and 1.42 for predicting no change", "least_change_taken_as_resolved": "0.95 eV"}}}, "known_limit": "Where our DFT code holds a lanthanide's 4f shell in the core, it uses pslibrary's PAW files with an added f projector. That projector was set by agreement with VASP, so a repeat in VASP isn't wholly independent.", "warnings": ["The 4f electrons of Er are held in the core, as for a trivalent atom, by pslibrary's PAW files with an added f projector that was set by agreement with VASP.", "Nothing tests how far the two crystals would react in time, or whether this interface could be grown. Other faces, endings or oxygen contents can give very different values."], "caution": "Some of these results are doubtful; see the notes after them.", "substrate": {"formula": "BaMg2P2", "space_group": "P-3m1", "lattice_lengths_A": [4.35, 4.35, 7.578], "face": "(10-11)", "cells_in_the_ending": 1, "outer_planes_before_relaxing": "Mg, BaP at 0.9 Å, P at 1.2 Å, Mg at 2.0 Å", "on_the_relaxed_bare_face": "each element's outermost atom lies at a depth of 0.0 Å for Mg, 0.4 Å for P and 0.5 Å for Ba", "hse06_gap_eV": 1.76, "r2scan_rvv10_gap_without_spin_orbit_coupling_eV": 1.44, "spin_orbit_coupling_included": true, "bare_ionisation_energy_eV": 4.0, "bare_electron_affinity_eV": 2.24}, "film": {"formula": "KErTe2", "space_group": "R-3m", "lattice_lengths_A": [4.428, 4.428, 24.321], "face": "(10-11)", "cells_in_the_ending": 2, "outer_planes_before_relaxing": "K, Te₂ at 0.9 Å, Er₂ at 1.9 Å, Te₂ at 2.9 Å", "on_the_relaxed_bare_face": "each element's outermost atom lies at a depth of 0.0 Å for K, 0.8 Å for Te and 2.1 Å for Er", "note": "The lattice lengths are the unstrained crystal's, and the bare levels the strained film's.", "hse06_gap_eV": 1.65, "r2scan_rvv10_gap_without_spin_orbit_coupling_eV": 1.6, "spin_orbit_coupling_included": true, "bare_ionisation_energy_eV": 4.24, "bare_electron_affinity_eV": 2.59}, "fit": "2 cells of KErTe₂(10-11) on 2 of BaMg₂P₂(10-11), with [01-1-1] along [1-210], in 73.6 Å² and 110 atoms; the film is strained by +2.7% and −1.3% in the plane and −0.5% along its normal", "values": {"valence_offset_eV": -0.88, "conduction_offset_eV": -0.99, "work_of_separation_J_per_m2": 0.43, "shortest_distance_across_A": 2.88, "interface_dipole_eV": -0.64, "alignment": "staggered (type II), with the lower conduction edge in KErTe₂ and the higher valence edge in BaMg₂P₂"}, "standard_errors": {}, "definitions": {"valence_offset_eV": "The film's valence edge less the substrate's.", "conduction_offset_eV": "The film's conduction edge less the substrate's.", "work_of_separation_J_per_m2": "The energy to part the interface into two relaxed slabs, with the film still strained.", "shortest_distance_across_A": "The shortest distance between an atom of the substrate and one of the film.", "interface_dipole_eV": "How far joining raises the film's levels against the substrate's, from where a common vacuum level puts them."}, "search": ["the learned potential PET-MAD, with D3's dispersion, relaxed 32 placings, and has a work of separation of 0.47 J/m² for this one", "BaMg₂P₂ ends, before relaxing and in one cell of its face, in Mg, BaP at 0.9 Å, P at 1.2 Å, Mg at 2.0 Å", "KErTe₂(10-11) is made neutral by a partly filled outer plane, and ends, before relaxing and in 2 cells of its face, in K, Te₂ at 0.9 Å, Er₂ at 1.9 Å, Te₂ at 2.9 Å", "the potential has no spin, and was given Y in place of Er"], "other_endings": [], "bonding": "shortest distance across 2.88 Å (Te–Mg, the film's atom first); contacts within 1.17 times their covalent radii and 0.7 Å of both atoms' shortest: Te–Mg 1.4 per nm² at 2.88 Å, K–P 1.4 per nm² at 3.35 Å, K–Mg 4.1 per nm² at 3.41–3.69 Å, Te–Ba 2.7 per nm² at 3.68–4.13 Å, K–Ba 1.4 per nm² at 4.00 Å", "structure": {"cell_A": [[-8.7, 0.0, 0.0], [-2.175, -8.463, 0.0], [0.0, 0.0, 56.0]], "symbols": "Mg P Ba P Mg Mg P Ba P Mg Mg P Ba P Mg Mg P Ba P Mg Mg P Ba P Mg Mg P Ba P Mg Mg P Ba P Mg Mg P Ba P Mg Mg P Ba P Mg Mg P Ba P Mg Mg P Ba P Mg Mg P Ba P Mg Mg P Ba P Mg Mg P Ba P Mg K Te Te Er Er Te Te K K Te Te Er Er Te Te K K Te Te Er Er Te Te K K Te Te Er Er Te Te K K Te Te Er Er Te Te K", "substrate_atoms": 70, "positions_from_the_learned_potential_A": [[-6.52, -5.28, 6.81], [-4.35, -4.05, 7.2], [-6.52, -1.57, 7.31], [-6.52, -7.64, 7.65], [-4.35, -6.47, 8.48], [-4.35, -3.61, 9.79], [-6.53, -2.36, 10.54], [-6.53, -8.39, 10.8], [-4.35, -5.94, 11.01], [-6.52, -4.71, 11.75], [-6.52, -1.92, 13.18], [-4.35, -0.69, 13.96], [-4.35, -6.71, 14.15], [-6.52, -4.27, 14.34], [-4.35, -3.03, 15.13], [-4.35, -0.25, 16.55], [-4.35, -7.47, 17.34], [-6.52, -5.03, 17.53], [-4.35, -2.59, 17.71], [-6.52, -1.35, 18.5], [-4.35, -7.03, 19.92], [-6.52, -5.79, 20.71], [-4.35, -3.35, 20.9], [-6.52, -0.91, 21.09], [-6.52, -8.14, 21.87], [-6.52, -5.36, 23.3], [-4.35, -4.11, 24.03], [-6.52, -1.66, 24.28], [-6.53, -7.7, 24.5], [-4.35, -6.47, 25.22], [-4.28, -3.6, 26.56], [-6.54, -2.45, 27.44], [-4.28, -0.08, 27.94], [-4.33, -6.02, 27.74], [-6.5, -4.9, 27.96], [-2.17, -5.28, 6.81], [-8.7, -4.05, 7.2], [-2.17, -1.57, 7.31], [-2.17, -7.64, 7.65], [-8.7, -6.47, 8.48], [-8.7, -3.61, 9.79], [-2.18, -2.36, 10.54], [-2.18, -8.39, 10.8], [-8.7, -5.94, 11.01], [-2.17, -4.71, 11.75], [-2.17, -1.92, 13.18], [-8.7, -0.69, 13.96], [-8.7, -6.71, 14.15], [-2.17, -4.27, 14.34], [-8.7, -3.03, 15.13], [-8.7, -0.25, 16.55], [-8.7, -7.47, 17.34], [-2.17, -5.03, 17.53], [-8.7, -2.59, 17.71], [-2.17, -1.35, 18.5], [-8.7, -7.03, 19.92], [-2.17, -5.79, 20.71], [-8.7, -3.35, 20.9], [-2.17, -0.91, 21.09], [-2.17, -8.14, 21.87], [-2.17, -5.36, 23.3], [-8.7, -4.12, 24.03], [-2.18, -1.65, 24.26], [-2.17, -7.69, 24.48], [-8.7, -6.46, 25.26], [-8.77, -3.62, 26.55], [-2.15, -2.43, 27.39], [-2.19, -8.42, 27.76], [-8.72, -5.99, 27.84], [-2.24, -4.77, 28.47], [-2.76, -4.51, 49.19], [-9.66, -7.26, 48.42], [-8.49, -3.06, 48.47], [-6.49, -1.29, 47.16], [-7.56, -5.57, 47.14], [-4.97, -3.95, 46.42], [-6.11, -8.19, 46.37], [-3.01, -6.77, 45.55], [-1.89, -2.46, 45.57], [-7.57, -1.04, 44.4], [-8.66, -5.26, 44.4], [-6.15, -3.66, 43.51], [-7.24, -7.89, 43.51], [-4.81, -6.22, 42.52], [-3.73, -1.99, 42.52], [-0.69, -0.56, 41.63], [-1.78, -4.79, 41.63], [-7.44, -3.37, 40.74], [-8.53, -7.6, 40.74], [-6.1, -5.93, 39.74], [-5.01, -1.7, 39.74], [-2.59, -0.03, 38.75], [-3.68, -4.26, 38.75], [-9.34, -2.83, 37.86], [-10.43, -7.06, 37.86], [-7.39, -5.64, 36.97], [-6.31, -1.41, 36.97], [-6.08, -8.22, 35.97], [-4.99, -3.99, 35.99], [-2.47, -2.38, 35.1], [-3.59, -6.6, 35.05], [-9.19, -5.19, 34.02], [-8.16, -0.85, 33.87], [-7.25, -7.92, 33.07], [-6.18, -3.68, 33.03], [-3.62, -2.08, 32.4], [-4.72, -6.32, 32.32], [-2.44, -4.63, 31.32], [-1.6, -0.36, 30.99], [-8.33, -3.09, 30.22]], "relaxed_positions_A": [[-6.52, -5.28, 6.81], [-4.35, -4.05, 7.2], [-6.52, -1.57, 7.31], [-6.52, -7.64, 7.65], [-4.35, -6.47, 8.48], [-4.35, -3.61, 9.79], [-6.53, -2.36, 10.54], [-6.53, -8.39, 10.8], [-4.35, -5.94, 11.01], [-6.52, -4.71, 11.75], [-6.52, -1.92, 13.18], [-4.35, -0.69, 13.96], [-4.35, -6.71, 14.15], [-6.52, -4.27, 14.34], [-4.35, -3.03, 15.13], [-4.35, -0.25, 16.55], [-4.35, -7.47, 17.34], [-6.52, -5.03, 17.53], [-4.35, -2.59, 17.71], [-6.52, -1.35, 18.5], [-4.35, -7.03, 19.92], [-6.52, -5.79, 20.71], [-4.35, -3.35, 20.9], [-6.52, -0.91, 21.09], [-6.52, -8.14, 21.87], [-6.52, -5.36, 23.3], [-4.35, -4.11, 24.04], [-6.52, -1.66, 24.29], [-6.53, -7.71, 24.52], [-4.36, -6.47, 25.23], [-4.28, -3.59, 26.58], [-6.52, -2.42, 27.48], [-4.28, -0.04, 27.9], [-4.33, -6.02, 27.77], [-6.48, -4.88, 27.99], [-2.17, -5.28, 6.81], [-8.7, -4.05, 7.2], [-2.17, -1.57, 7.31], [-2.17, -7.64, 7.65], [-8.7, -6.47, 8.48], [-8.7, -3.61, 9.79], [-2.18, -2.36, 10.54], [-2.18, -8.39, 10.8], [-8.7, -5.94, 11.01], [-2.17, -4.71, 11.75], [-2.17, -1.92, 13.18], [-8.7, -0.69, 13.96], [-8.7, -6.71, 14.15], [-2.17, -4.27, 14.34], [-8.7, -3.03, 15.13], [-8.7, -0.25, 16.55], [-8.7, -7.47, 17.34], [-2.17, -5.03, 17.53], [-8.7, -2.59, 17.71], [-2.17, -1.35, 18.5], [-8.7, -7.03, 19.92], [-2.17, -5.79, 20.71], [-8.7, -3.35, 20.9], [-2.17, -0.91, 21.09], [-2.17, -8.14, 21.87], [-2.17, -5.36, 23.3], [-8.69, -4.12, 24.04], [-2.17, -1.65, 24.26], [-2.17, -7.7, 24.5], [-8.69, -6.46, 25.28], [-8.76, -3.61, 26.57], [-2.14, -2.41, 27.41], [-2.19, -8.4, 27.76], [-8.71, -5.97, 27.88], [-2.24, -4.75, 28.45], [-2.74, -4.52, 49.13], [-9.64, -7.27, 48.37], [-8.47, -3.07, 48.41], [-6.47, -1.3, 47.1], [-7.54, -5.58, 47.08], [-4.95, -3.96, 46.36], [-6.09, -8.19, 46.31], [-2.99, -6.78, 45.49], [-1.86, -2.46, 45.51], [-7.55, -1.05, 44.34], [-8.64, -5.26, 44.34], [-6.13, -3.66, 43.45], [-7.22, -7.9, 43.45], [-4.79, -6.22, 42.46], [-3.7, -1.99, 42.46], [-0.67, -0.57, 41.57], [-1.75, -4.8, 41.57], [-7.42, -3.38, 40.68], [-8.51, -7.61, 40.68], [-6.08, -5.93, 39.69], [-4.99, -1.7, 39.69], [-2.57, -0.03, 38.7], [-3.65, -4.26, 38.7], [-9.32, -2.84, 37.8], [-10.4, -7.07, 37.8], [-7.37, -5.65, 36.91], [-6.29, -1.41, 36.91], [-6.07, -8.22, 35.92], [-4.99, -3.99, 35.94], [-2.51, -2.37, 35.07], [-3.63, -6.6, 35.03], [-9.2, -5.19, 33.98], [-8.17, -0.85, 33.83], [-7.23, -7.92, 33.08], [-6.17, -3.68, 33.06], [-3.64, -2.07, 32.39], [-4.74, -6.31, 32.3], [-2.51, -4.61, 31.32], [-1.62, -0.36, 31.04], [-8.36, -3.09, 30.2]], "largest_force_eV_per_A": 0.037}, "notes_on_the_results": {"warnings": ["KErTe₂'s bare levels, and so the dipole, are those of its partly filled plane, and may be far from a real surface's. So may the line-up, where the crystals hardly bond."]}, "run_times": ["structure search with the learned potential PET-MAD and D3 (110 atoms): 167 s on 16 vCPUs (AMD EPYC).", "r²SCAN+rVV10 potentials and edges of a bulk crystal in our DFT code, 2 runs (4 to 5 atoms): 4 to 7 s each on 16 vCPUs (AMD EPYC).", "HSE06 band edges of a bulk crystal in our DFT code (5 atoms): 8 s on 16 vCPUs (AMD EPYC).", "HSE06 band edges of a bulk crystal in our DFT code (4 atoms): 27 s on 16 vCPUs (AMD EPYC).", "r²SCAN+rVV10 relaxation of a slab in our DFT code, 3 runs (40 to 110 atoms): 66 to 209 s each on 16 vCPUs (Intel Xeon).", "r²SCAN+rVV10 single point of a slab in our DFT code, 3 runs (40 to 110 atoms): 56 to 291 s each on 16 vCPUs (Intel Xeon)."]}